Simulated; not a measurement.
{"material": "Pm-3m ThRh₃(110) on F-43m LiZnN(110)", "family": "metals on semiconductors and insulators", "design": {"substrate": "LiZnN", "film": "ThRh3", "fit": 1}, "method": "One abrupt interface between two stoichiometric slabs in vacuum, at 0 K, with the film strained to the substrate. Indices are on the axes of each space group's standard setting. Each crystal was relaxed beforehand in r²SCAN+rVV10 in VASP. The learned potential PET-MAD ranked its faces and endings, and with D3 chose the arrangement, and but for magnetic metals and some other magnets set the film's thinning and inner displacements and each slab's far face, which DFT holds as they are. r²SCAN+rVV10 in our DFT code (PAW, 480 eV, dipole correction) relaxed up to 6 Å on each side of the interface, and the same atoms of each slab alone, for up to three pairs of endings. The values are those of the pair with the highest work of separation less the cost of its two cuts, which is the potential's less what the bare slabs gain in DFT. Band edges are those of the unstrained bulk crystals in HSE06, plus any spin–orbit shift from r²SCAN in VASP, lined up by the atoms' potentials in each slab's middle, and followed to the interface along any field there.", "check_against_measurements": {"summary": "The barriers were compared with published measurements on 249 pairs, whatever face was measured and with a pair's two barriers related by its measured gap, and were 0.45 eV off for electrons and 0.53 for holes (root mean square), with the largest misses on wide gaps. Their differences between two substrates under one metal beat predicting none, though for electrons only narrowly without the gaps of over 5 eV, but those between two metals on one substrate didn't: they were 0.44 eV off against 0.38, though 70% of those measured at 0.2 eV or more had the right sign. The works were compared with those of 62 pairs, mostly from liquid drops on ceramics or glass and then raised by 28% (the median by which the solid metals' calculated surface energies exceed their liquids' measured surface tensions), and were 0.76 J/m² too high on average, most of all on nitrides, SiC and diamond, and their differences were worse than predicting none (1.04 against 0.54 J/m²). The dipole is unchecked. Where two metals' barriers were calculated to differ by 0.65 eV or more, the measured difference was typically a third of that, so a ranking of metals is the calculation's, and may not hold in real contacts. The 25 electron barriers that were calculated at 0.6 eV or less, with 1.5 eV or more for holes, were 0.5 eV too low on average. About a fifth of the library was added after this comparison: most of its magnets, ordered alloys and semimetals, every crystal of over 24 atoms, and those with Pr, Nd or a noble gas. Eleven electron barriers with those metals, seven of them Cr's, were then 0.77 eV off, or 0.43 without Cr on BN, which was 2.2 eV too low. Three more were stopped unfinished.", "properties": {"electron barrier": {"bar": "missed, with an error in a change of substrate of 0.63 eV, against a bar of 0.40 and 1.31 for predicting no change", "least_change_taken_as_resolved": "0.65 eV"}, "hole barrier": {"bar": "missed, with an error in a change of substrate of 0.80 eV, against a bar of 0.40 and 1.71 for predicting no change", "least_change_taken_as_resolved": "0.8 eV"}}, "failed": {"a barrier's change between two metals on one substrate": "an error of 0.44 eV, against a bar of 0.40 and 0.38 for predicting no change", "work of separation": "an error in a change of 1.04 J/m², against a bar of 0.45 and 0.54 for predicting no change"}}, "known_limit": "Against measurements of liquid metals on crystals with a gap, this method's works of separation did worse than predicting no change. They are those of ideal, clean faces, and can be many times the measured ones, above all on diamond, SiC and nitrides. Our DFT code often warns that a k-mesh, which is shifted off Γ, lacks the crystal's symmetry. For 107 bulk crystals with that warning, the HSE06 gaps were within 0.1 eV of VASP's. Its effect on the slabs is untested.", "warnings": ["Nothing tests how far the two crystals would react in time, or whether this interface could be grown. Other faces, endings or oxygen contents can give very different values."], "caution": "Some of these results are doubtful; see the notes after them.", "substrate": {"formula": "LiZnN", "space_group": "F-43m", "lattice_lengths_A": [4.86, 4.86, 4.86], "face": "(110)", "cells_in_the_ending": 1, "outer_planes_before_relaxing": "LiZnN, LiZnN at 1.7 Å", "on_the_relaxed_bare_face": "each element's outermost atom lies at a depth of 0.0 Å for Li, 0.4 Å for N and 0.6 Å for Zn", "hse06_gap_eV": 1.9, "r2scan_rvv10_gap_without_spin_orbit_coupling_eV": 1.03, "spin_orbit_coupling_included": true, "bare_ionisation_energy_eV": 4.47, "bare_electron_affinity_eV": 2.57}, "film": {"formula": "ThRh3", "space_group": "Pm-3m", "lattice_lengths_A": [4.095, 4.095, 4.095], "face": "(110)", "cells_in_the_ending": 1, "outer_planes_before_relaxing": "Rh, ThRh at 1.4 Å, Rh₂ at 2.9 Å (the cut goes through a plane of Rh₂, and leaves it partly filled, with Rh)", "on_the_relaxed_bare_face": "each element's outermost atom lies at a depth of 0.0 Å for Rh and 1.1 Å for Th", "note": "The lattice lengths are the unstrained crystal's, and the bare levels the strained film's.", "bare_work_function_eV": 3.86}, "fit": "2 cells of ThRh₃(110) on 3 of LiZnN(110), with [1-10] along [1-1-2], in 50.1 Å² and 149 atoms; the film is strained by +2.8% and +2.8% in the plane and −2.0% along its normal", "values": {"electron_barrier_eV": 0.8, "hole_barrier_eV": 1.09, "work_of_separation_J_per_m2": 2.51, "shortest_distance_across_A": 1.96, "interface_dipole_eV": 0.48}, "standard_errors": {}, "definitions": {"electron_barrier_eV": "The substrate's conduction edge less the Fermi level.", "hole_barrier_eV": "The Fermi level less the substrate's valence edge.", "work_of_separation_J_per_m2": "The energy to part the interface into two relaxed slabs, with the film still strained.", "shortest_distance_across_A": "The shortest distance between an atom of the substrate and one of the film.", "interface_dipole_eV": "How far joining raises the film's levels against the substrate's, from where a common vacuum level puts them."}, "search": ["the learned potential PET-MAD, with D3's dispersion, relaxed 32 placings of 3 pairs of endings, and has a work of separation of 2.69 J/m² for this one", "LiZnN ends, before relaxing and in one cell of its face, in LiZnN, LiZnN at 1.7 Å", "ThRh₃ ends, before relaxing and in one cell of its face, in Rh, ThRh at 1.4 Å, Rh₂ at 2.9 Å (the cut goes through a plane of Rh₂, and leaves it partly filled, with Rh)"], "other_endings": ["in the same DFT with ThRh₃ ending in Rh₂, ThRh at 1.4 Å, Rh₂ at 2.9 Å, which ranks 0.08 J/m² behind: electron barrier 0.66 eV, hole barrier 1.24 eV, dipole +1.04 eV and work of separation 2.38 J/m², with a bare work function of 4.28 eV for ThRh₃ and Rh–N nearest across (its joined cell's furthest atom, of Th, moved 0.57 Å)", "in the same DFT with ThRh₃ ending in ThRh, Rh₂ at 1.4 Å, ThRh at 2.9 Å, which ranks 0.21 J/m² behind: electron barrier 1.14 eV, hole barrier 0.76 eV, dipole −0.39 eV and work of separation 2.27 J/m², with a bare work function of 3.33 eV for ThRh₃ and Th–N nearest across (its joined cell's furthest atom, of Zn, moved 3.08 Å; less sure, for a rearranged joined cell and the start of a reaction or of mixing)"], "bonding": "shortest distance across 1.96 Å (Rh–N, the film's atom first); contacts within 1.17 times their covalent radii and 0.7 Å of both atoms' shortest: Rh–N 4.0 per nm² at 1.96–2.10 Å, Rh–Li 6.0 per nm² at 2.35–2.67 Å, Rh–Zn 14.0 per nm² at 2.46–2.69 Å, Th–N 4.0 per nm² at 2.61–2.78 Å, Th–Zn 4.0 per nm² at 2.99–3.09 Å, Th–Li 2.0 per nm² at 3.20 Å", "structure": {"cell_A": [[3.436, 4.86, 0.0], [-6.873, 4.86, 0.0], [0.0, 0.0, 46.08]], "symbols": "Li Zn N Li Zn N Li Zn N Li Zn N Li Zn N Li Zn N Li Zn N Li Zn N Li Zn N Li Zn N Li Zn N Li Zn N Li Zn N Li Zn N Li Zn N Li Zn N Li Zn N Li Zn N Li Zn N Li Zn N Li Zn N Li Zn N Li Zn N Li Zn N Li Zn N Li Zn N Li Zn N Li Zn N Li Zn N Li Zn N Li Zn N Li Zn N Li Zn N Li Zn N Li Zn N Li Zn N Li Zn N Li Zn N Li Zn N Rh Th Rh Rh Rh Th Rh Rh Rh Th Rh Rh Rh Th Rh Rh Rh Th Rh Rh Rh Th Rh Rh Rh Th Rh Rh Rh Th Rh Rh", "substrate_atoms": 117, "positions_from_the_learned_potential_A": [[-0.0, 4.86, 6.61], [-3.44, 7.51, 7.12], [-1.72, 8.48, 6.97], [-1.72, 7.24, 8.7], [-5.16, 4.84, 8.56], [-3.44, 6.07, 8.59], [-0.0, 0.0, 10.32], [-3.44, 2.45, 10.36], [-5.15, 3.65, 10.35], [-1.72, 7.29, 12.05], [-1.72, 4.86, 12.05], [-0.0, 6.07, 12.05], [-3.44, 4.86, 13.77], [-3.44, 7.29, 13.77], [-5.15, 3.64, 13.77], [-1.72, 7.29, 15.48], [-1.72, 4.86, 15.48], [-3.44, 6.07, 15.48], [-0.0, 4.86, 17.2], [-3.44, 7.29, 17.2], [-5.15, 3.64, 17.2], [-1.72, 7.29, 18.92], [-1.72, 4.86, 18.92], [-3.44, 6.07, 18.92], [-3.44, 4.86, 20.64], [-3.44, 2.43, 20.64], [-1.72, 8.5, 20.64], [-1.72, 7.29, 22.36], [-5.15, 4.86, 22.36], [-0.0, 6.07, 22.36], [-3.46, 4.84, 24.01], [-3.43, 7.27, 24.07], [-1.74, 8.5, 24.06], [-2.03, 7.28, 26.09], [-1.75, 4.92, 25.63], [-3.45, 6.02, 25.69], [-3.37, 5.15, 27.53], [-4.38, 7.38, 28.81], [-5.07, 3.68, 27.6], [-3.44, 4.86, 6.61], [0.0, 2.65, 7.12], [1.72, 3.62, 6.97], [-5.15, 7.24, 8.7], [1.72, 4.84, 8.56], [0.0, 1.21, 8.59], [-0.0, 4.86, 10.32], [-3.44, 7.31, 10.36], [1.72, 3.65, 10.35], [1.72, 2.43, 12.05], [-5.15, 4.86, 12.05], [-3.44, 6.07, 12.05], [0.0, 0.0, 13.77], [-0.0, 2.43, 13.77], [1.72, 3.64, 13.77], [-5.15, 7.29, 15.48], [-5.15, 4.86, 15.48], [0.0, 1.21, 15.48], [-3.44, 4.86, 17.2], [-0.0, 2.43, 17.2], [1.72, 3.64, 17.2], [-5.15, 7.29, 18.92], [-5.15, 4.86, 18.92], [-0.0, 1.21, 18.92], [0.0, 0.0, 20.64], [-3.44, 7.29, 20.64], [1.72, 3.64, 20.64], [1.72, 2.43, 22.36], [1.72, 4.86, 22.36], [-3.44, 6.07, 22.36], [-3.44, 9.69, 24.09], [0.08, 2.41, 24.08], [1.72, 3.66, 24.09], [-4.98, 7.29, 25.99], [-5.09, 4.87, 25.76], [0.01, 1.17, 25.8], [-3.47, 9.19, 27.19], [0.01, 2.33, 27.53], [1.57, 3.84, 27.6], [-0.0, 0.0, 6.61], [-3.44, 2.65, 7.12], [-1.72, 3.62, 6.97], [-1.72, 2.38, 8.7], [-1.72, 4.84, 8.56], [0.0, 6.07, 8.59], [-3.44, 4.86, 10.32], [0.0, 2.45, 10.36], [-1.72, 3.65, 10.35], [-1.72, 2.43, 12.05], [1.72, 4.86, 12.05], [-0.0, 1.21, 12.05], [-0.0, 4.86, 13.77], [-3.44, 2.43, 13.77], [-1.72, 3.64, 13.77], [-1.72, 2.43, 15.48], [1.72, 4.86, 15.48], [0.0, 6.07, 15.48], [-0.0, 0.0, 17.2], [-3.44, 2.43, 17.2], [-1.72, 3.64, 17.2], [-1.72, 2.43, 18.92], [1.72, 4.86, 18.92], [-0.0, 6.07, 18.92], [-0.0, 4.86, 20.64], [-0.0, 2.43, 20.64], [-1.72, 3.64, 20.64], [-1.72, 2.43, 22.36], [-1.72, 4.86, 22.36], [-0.0, 1.21, 22.36], [0.01, 4.84, 24.02], [-0.07, 7.29, 24.1], [-1.7, 3.62, 24.02], [-1.63, 2.43, 25.65], [1.64, 4.89, 25.79], [-0.02, 6.1, 25.81], [-0.15, 4.84, 27.5], [-3.37, 2.6, 27.27], [-1.67, 3.63, 27.21], [-3.71, 8.21, 39.47], [-3.26, 5.2, 38.54], [-1.55, 7.62, 38.39], [-5.82, 5.23, 37.2], [-4.16, 7.56, 37.03], [-1.51, 7.68, 35.62], [-3.24, 5.22, 35.7], [-4.09, 7.67, 34.28], [-5.81, 5.24, 34.28], [-3.22, 5.25, 32.91], [-1.51, 7.66, 32.82], [-5.84, 5.18, 31.53], [-4.04, 7.8, 31.4], [-1.42, 7.66, 29.97], [-3.27, 5.42, 30.16], [-5.65, 5.27, 28.92], [-0.27, 5.78, 39.47], [0.18, 2.77, 38.54], [1.89, 5.2, 38.39], [-2.38, 2.8, 37.2], [-0.72, 5.13, 37.03], [1.93, 5.25, 35.62], [0.2, 2.8, 35.7], [-0.65, 5.24, 34.28], [-2.37, 2.81, 34.28], [0.21, 2.81, 32.94], [1.91, 5.22, 32.82], [-2.46, 2.67, 31.52], [-0.67, 5.17, 31.25], [1.84, 5.24, 29.95], [0.26, 2.61, 30.2], [-1.8, 3.65, 29.17]], "relaxed_positions_A": [[-0.0, 4.86, 6.61], [-3.44, 7.51, 7.12], [-1.72, 8.48, 6.97], [-1.72, 7.24, 8.7], [-5.16, 4.84, 8.56], [-3.44, 6.07, 8.59], [-0.0, 0.0, 10.32], [-3.44, 2.45, 10.36], [-5.15, 3.65, 10.35], [-1.72, 7.29, 12.05], [-1.72, 4.86, 12.05], [0.0, 6.07, 12.05], [-3.44, 4.86, 13.77], [-3.44, 7.29, 13.77], [-5.15, 3.64, 13.77], [-1.72, 7.29, 15.48], [-1.72, 4.86, 15.48], [-3.44, 6.07, 15.48], [0.0, 4.86, 17.2], [-3.44, 7.29, 17.2], [-5.15, 3.64, 17.2], [-1.72, 7.29, 18.92], [-1.72, 4.86, 18.92], [-3.44, 6.07, 18.92], [-3.44, 4.86, 20.64], [-3.44, 2.43, 20.64], [-1.72, 8.5, 20.64], [-1.72, 7.29, 22.36], [-5.15, 4.86, 22.36], [0.0, 6.07, 22.36], [-3.46, 4.84, 24.0], [-3.43, 7.27, 24.08], [-1.74, 8.5, 24.07], [-2.02, 7.26, 26.1], [-1.74, 4.91, 25.62], [-3.44, 6.01, 25.69], [-3.35, 5.19, 27.52], [-4.41, 7.37, 28.89], [-5.07, 3.71, 27.57], [-3.44, 4.86, 6.61], [0.0, 2.65, 7.12], [1.72, 3.62, 6.97], [-5.15, 7.24, 8.7], [1.72, 4.84, 8.56], [0.0, 1.21, 8.59], [-0.0, 4.86, 10.32], [-3.44, 7.31, 10.36], [1.72, 3.65, 10.35], [1.72, 2.43, 12.05], [-5.15, 4.86, 12.05], [-3.44, 6.07, 12.05], [0.0, 0.0, 13.77], [0.0, 2.43, 13.77], [1.72, 3.64, 13.77], [-5.15, 7.29, 15.48], [-5.15, 4.86, 15.48], [0.0, 1.21, 15.48], [-3.44, 4.86, 17.2], [0.0, 2.43, 17.2], [1.72, 3.64, 17.2], [-5.15, 7.29, 18.92], [-5.15, 4.86, 18.92], [0.0, 1.21, 18.92], [0.0, 0.0, 20.64], [-3.44, 7.29, 20.64], [1.72, 3.64, 20.64], [1.72, 2.43, 22.36], [1.72, 4.86, 22.36], [-3.44, 6.07, 22.36], [-3.45, 9.69, 24.11], [0.08, 2.4, 24.09], [1.72, 3.66, 24.11], [-4.97, 7.27, 26.01], [-5.08, 4.87, 25.76], [-0.0, 1.17, 25.82], [-3.49, 9.12, 27.18], [0.01, 2.33, 27.55], [1.57, 3.8, 27.62], [-0.0, 0.0, 6.61], [-3.44, 2.65, 7.12], [-1.72, 3.62, 6.97], [-1.72, 2.38, 8.7], [-1.72, 4.84, 8.56], [0.0, 6.07, 8.59], [-3.44, 4.86, 10.32], [0.0, 2.45, 10.36], [-1.72, 3.65, 10.35], [-1.72, 2.43, 12.05], [1.72, 4.86, 12.05], [0.0, 1.21, 12.05], [0.0, 4.86, 13.77], [-3.44, 2.43, 13.77], [-1.72, 3.64, 13.77], [-1.72, 2.43, 15.48], [1.72, 4.86, 15.48], [0.0, 6.07, 15.48], [0.0, 0.0, 17.2], [-3.44, 2.43, 17.2], [-1.72, 3.64, 17.2], [-1.72, 2.43, 18.92], [1.72, 4.86, 18.92], [0.0, 6.07, 18.92], [0.0, 4.86, 20.64], [0.0, 2.43, 20.64], [-1.72, 3.64, 20.64], [-1.72, 2.43, 22.36], [-1.72, 4.86, 22.36], [0.0, 1.21, 22.36], [0.02, 4.84, 24.02], [-0.07, 7.3, 24.11], [-1.7, 3.62, 24.03], [-1.64, 2.42, 25.67], [1.63, 4.89, 25.82], [-0.03, 6.1, 25.81], [-0.17, 4.85, 27.54], [-3.38, 2.59, 27.31], [-1.68, 3.63, 27.23], [-3.67, 8.25, 39.53], [-3.22, 5.24, 38.6], [-1.51, 7.67, 38.45], [-5.78, 5.27, 37.26], [-4.12, 7.61, 37.09], [-1.47, 7.72, 35.68], [-3.2, 5.27, 35.77], [-4.05, 7.71, 34.34], [-5.77, 5.28, 34.34], [-3.21, 5.29, 32.93], [-1.46, 7.7, 32.88], [-5.84, 5.19, 31.55], [-4.05, 7.78, 31.47], [-1.42, 7.68, 30.01], [-3.24, 5.43, 30.14], [-5.64, 5.24, 28.9], [-0.23, 5.82, 39.53], [0.22, 2.81, 38.6], [1.93, 5.24, 38.45], [-2.34, 2.84, 37.26], [-0.69, 5.18, 37.09], [1.97, 5.29, 35.68], [0.23, 2.84, 35.77], [-0.62, 5.28, 34.34], [-2.33, 2.85, 34.34], [0.24, 2.83, 32.96], [1.92, 5.24, 32.88], [-2.4, 2.7, 31.6], [-0.67, 5.18, 31.36], [1.87, 5.23, 29.98], [0.22, 2.64, 30.21], [-1.87, 3.59, 29.18]], "largest_force_eV_per_A": 0.035}, "notes_on_the_results": {"warnings": ["The joined cell has rearranged, moving an atom of Zn in LiZnN by 1.7 Å, and another search could end elsewhere.", "The crystals have begun to react or mix, and the values include that. These atoms have lost at least half of their shortest bonds to their own crystal, and are bonded to the other: 1 Zn of LiZnN (from N to Rh).", "Alone, the slab of ThRh₃ has rearranged, moving an atom of Rh by 2.0 Å. Its bare levels are that slab's, and the work is measured against it."]}, "run_times": ["structure search with the learned potential PET-MAD and D3 (149 atoms): 448 s on 16 vCPUs (AMD EPYC).", "r²SCAN+rVV10 potentials and edges of a bulk crystal in our DFT code (3 atoms): 3 s on 16 vCPUs (AMD EPYC).", "HSE06 band edges of a bulk crystal in our DFT code (3 atoms): 5 s on 16 vCPUs (AMD EPYC).", "r²SCAN+rVV10 relaxation of a slab in our DFT code, 7 runs (32 to 149 atoms): 40 to 1,443 s each on 16 vCPUs (Intel Xeon).", "r²SCAN+rVV10 single point of a slab in our DFT code, 7 runs (32 to 149 atoms): 28 to 441 s each on 16 vCPUs (Intel Xeon)."]}